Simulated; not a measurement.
{"formula": "Li4PaS5", "space_group": "I4/m", "property": "magnetic ground state among collinear orders", "method": {"name": "r²SCAN", "program": "dft", "known_error": "On metals with no moment on V to Ni or in an f shell in our tests, it told rightly whether a magnet has a net moment or is an antiferromagnet in 4 of 7, gave moments to 7 of 18 that have no magnetic order, and made weak magnets' moments several times too large. Its competing phases and elements may have used any of our builds. Put on one zero, their energies agreed within 0.13 meV per atom in nine of ten, but about one magnetic run in fifty ended in another state."}, "notes": ["The moments are spins alone, and a site's is that within a sphere whose radius is about 0.4 of its atom's shortest bond.", "A label such as S1 counts that element's sites, in the structure's order.", "The values with spin–orbit coupling rest on a further run, with no atom moved and the spins started along c. All the others leave it out.", "Few compounds of Pa have been made, so a missing competing phase is likelier than usual."], "caution": "Some of these results are doubtful; see the notes after them.", "values": {"magnetic_order": "ferromagnetic", "kind_of_order_is_decided_in_this_method": true, "net_moment_μB_per_formula_unit": 1.0, "magnetisation_T": 0.062, "site_moments_μB": {"Pa": -0.04, "S1": 0.1, "S2": 0.18}, "spin_polarisation_at_fermi_level_percent": -80, "whole_band_gap_of_the_insulating_spin_eV": 2.35, "with_spin_orbit": {"sizes_of_spin_moments_μB": {"S": 0.16}, "net_spin_moment_μB_per_formula_unit": 0.99}, "without_it_on_the_same_k_points": {"sizes_of_spin_moments_μB": {"S": 0.16}, "net_spin_moment_μB_per_formula_unit": 1.0}, "list_of_orders": [{"order": "parallel spins", "energy_meV_per_magnetic_atom": 0}, {"order": "no moments", "energy_meV_per_magnetic_atom": 7.0}]}, "structure": {"cell": {"a": 8.323, "c": 5.39}, "sites": [["Li", "8h", 0.1952, 0.405, 0], ["Pa", "2a", 0, 0, 0], ["S", "2b", 0, 0, 0.5], ["S", "8h", 0.0954, 0.7038, 0]], "relaxed_in": "r²SCAN", "starting_structure": "a guess, made by putting other elements into a known structure and scaling its cell"}, "ground_state": {"method": "r²SCAN", "program": "dft", "energy_above_hull_meV_per_atom": 102}, "notes_on_the_results": {"notes": ["By their coarse meshes of k-points, the list's energies can be several meV off.", "The polarisation is averaged over about 0.1 eV, and is negative since it favours the minority spin.", "DFT often gives a metal weak moments that the real one lacks, so this one's may not be real.", "This is the lowest state found from seven collinear starts. The list's distances and energies, per S, are from rougher runs with fewer k-points, on the structure relaxed from parallel spins. With the full k-points, and relaxed only where that promised a gain, the best other state lies 6.9 meV per S higher.", "It is a half-metal, with its gap in the majority spin. The polarisation's average reaches an edge of that gap, so the polarisation isn't a half-metal's 100% in the other spin, and the crystal may only be near one."]}}